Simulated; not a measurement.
{"formula": "Y10NiSi5", "space_group": "Fmm2", "property": "Bader charges", "method": {"name": "r²SCAN, with Bader's analysis of the density", "program": "our DFT code", "known_error": "In our tests on over 100 crystals, our DFT code's and VASP's mean charges of an element differed by 0.01 e in the median, and by about 0.3 e at most, in perchlorates, where our DFT code's match a calculation with all the electrons."}, "notes": ["Sites are numbered by element in the order of the structure's list, and are given only where an element's atoms differ by 0.05 e or more.", "A Bader charge is not an oxidation state: in a salt it's usually smaller, and in an alloy it also counts how the atoms share the space.", "Our own script averages the atoms' charges, and gives any maximum of the density on a bond between two like atoms of a non-metal or metalloid to those atoms."], "caution": "Some of these results are doubtful; see the notes after them.", "structure": {"cell": {"a": 10.375, "b": 13.903, "c": 10.689}, "sites": [["Y", "8c", 0, 0.1489, 0], ["Y", "8c", 0, 0.1445, 0.3392], ["Y", "8d", 0.2317, 0, 0.9079], ["Y", "16e", 0.1685, 0.1454, 0.6625], ["Ni", "4a", 0, 0, 0.7726], ["Si", "4a", 0, 0, 0.5423], ["Si", "8b", 0.25, 0.25, 0.4153], ["Si", "8d", 0.1208, 0, 0.1675]], "relaxed_in": "r²SCAN", "starting_structure": "a guess, made by putting other elements into another crystal's structure, and relaxing or resizing it with learned potentials"}, "values": {"mean_charges_e": null}, "ground_state": {"method": "r²SCAN", "program": "our DFT code", "energy_above_hull_meV_per_atom": 45, "magnetic_order": "ferromagnetic", "kind_of_order_is_decided_in_this_method": false}, "notes_on_the_results": {"notes": ["A run for this analysis departs from the ground state's: a moment differs by 0.70 μB. So one of the two isn't converged, or they are in different states. For that reason its figures, which follow, don't count as the crystal's values.", "Bader charges, in e, as each element's mean: Y +1.33, Ni −2.09 and Si −2.23.", "Where an element's atoms differ, their charges by site are: Y1 +1.16, Y2 +1.42, Y3 +1.38, Y4 +1.34, Si1 −2.08, Si2 −2.52 and Si3 −2.03.", "The atoms' regions have mean volumes, in Å³, of: Y 19.2, Ni 27.7 and Si 33.2.", "The remaining notes are on the crystal's structure and ground state.", "The magnetic order is undecided, since the lowest states are too close to rank with confidence. DFT often gives a metal weak moments that the real one lacks, so this one's may not be real."]}, "run_times": {"this_property": ["Our DFT code, r²SCAN single point with Bader charges (16 atoms, 245 k-points, spin-polarised): 3.3 min on 16 vCPUs (AMD EPYC)."]}}